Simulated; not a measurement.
{"formula": "ScHf3Ge4", "space_group": "Pm", "property": "plasma frequency and Fermi velocity", "method": {"name": "r²SCAN", "program": "The DFT code and BoltzTraP2 26.3.1", "known_error": "In our tests on 28 metals, its plasma frequencies missed the measured ones by 13% in the median and were mostly too high, most of all in the magnets Fe and FeSn, at 1.7 and 2.6 times the measured."}, "notes": ["BoltzTraP2 interpolated the bands from 981 irreducible k-points. The sums over the Fermi surface are at 300 K, without spin–orbit coupling. The plasma frequency is Drude's, unscreened. All electrons are taken to have one mean free path λ, which isn't calculated. Correlations that make electrons heavier are left out."], "values": {"plasma_frequency_eV": 3.44, "rms_fermi_velocity_1e5_m_per_s": 4.4, "resistivity_times_mean_free_path_1e-16_ohm_m2": 19.4, "lowest_plasma_frequency_eV": 2.66, "highest_plasma_frequency_eV": 4.4, "resistivity_times_mean_free_path_along_best_axis_1e-16_ohm_m2": 11.9, "resistivity_times_mean_free_path_along_worst_axis_1e-16_ohm_m2": 32.3}, "structure": {"cell": {"a": 5.353, "b": 3.883, "c": 7.059, "beta": 90.31}, "sites": [["Sc", "1a", 0, 0, 0], ["Hf", "1a", 0.2341, 0, 0.5018], ["Hf", "1b", 0.4956, 0.5, 0.1447], ["Hf", "1b", 0.7307, 0.5, 0.6404], ["Ge", "1a", 0.5259, 0, 0.8696], ["Ge", "1a", 0.7082, 0, 0.3704], ["Ge", "1b", 0.0197, 0.5, 0.2732], ["Ge", "1b", 0.2069, 0.5, 0.7752]], "relaxed_in": "r²SCAN", "starting_structure": "a guess, made by putting other elements into another crystal's structure, and relaxing or resizing it with learned potentials"}, "ground_state": {"method": "r²SCAN", "program": "dft", "energy_above_hull_meV_per_atom": 9, "magnetic_order": "none"}, "notes_on_the_results": {"notes": ["The plasma frequency is 4.40 eV along b, 3.02 at 13° from the normal to the bc plane and 2.66 at 13° from c, with a root mean square of 3.44. On their own k-mesh, these sums have 0.43 states per eV and atom at the Fermi level.", "The resistivity times λ is 11.9 × 10⁻¹⁶ Ω m² along b, 25.2 at 15° from the normal to the bc plane and 32.3 at 15° from c, with a harmonic mean of 19.4."]}, "run_times": {"this_property": ["r²SCAN single point with band energies, 5 runs (8 atoms, 280 k-points): from 9 s (bands at 147 k-points) to 37 s (bands at 981 k-points) on 16 vCPUs (AMD EPYC), summing to 2.2 min.", "BoltzTraP2, band interpolation and Boltzmann transport, 3 runs (8 atoms): from 3 s (6 bands, 147 irreducible k-points) to 6 s (6 bands, 981 irreducible k-points) on 4 vCPUs (AMD EPYC), summing to 13 s.", "Together these used 36 vCPU-minutes."]}}